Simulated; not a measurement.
{"formula": "ZnS2O6Cl2", "space_group": "P-3", "property": "effective masses", "method": {"name": "r²SCAN+rVV10 without spin–orbit coupling or phonons, as the bare bands' conductivity masses, averaged over each edge's carriers at 300 K", "program": "The DFT code and BoltzTraP2 26.3.1", "known_error": "We have no test on bands as narrow as its holes', whose masses depend strongly on the functional, and whose real carriers often hop as small polarons, while in our tests the electrons' masses of 12 semiconductors were 8% off HSE06's."}, "notes": ["A carrier's mass is the harmonic mean over directions.", "The distance to the next band is the least at one k-point, among the states within 0.1 eV of the edge.", "Values are capped at 50 mₑ. A heavier mass is only rough, and the interpolation's noise can make it far too light.", "The remaining notes are on the crystal's structure and ground state.", "The gap in r²SCAN+rVV10 is typically 20 to 30% too narrow, by our tests."], "values": {"electron_mass_mₑ": 1.4, "electron_masses_by_direction_mₑ": {"in the ab plane": 1.3, "along c": 1.4}, "electron_density_of_states_mass_mₑ": 1.2, "effective_density_of_conduction_states_at_300_K_per_cm3": 3.5e+19, "conduction_bottom_at": "Γ", "distance_to_the_next_conduction_band_eV": 0.69, "hole_mass_mₑ": 4.0, "hole_masses_by_direction_mₑ": {"in the ab plane": 2.7, "along c": "over 50"}, "hole_density_of_states_mass_mₑ": 13, "effective_density_of_valence_states_at_300_K_per_cm3": 1.1e+21, "valence_top_at": "M", "distance_to_the_next_valence_band_eV": 0.0}, "structure": {"cell": {"a": 4.882, "c": 9.57}, "sites": [["Zn", "1a", 0, 0, 0], ["S", "2d", "1/3", "2/3", 0.166], ["Cl", "2d", "1/3", "2/3", 0.3777], ["O", "6g", 0.0586, 0.3668, 0.1278]], "relaxed_in": "r²SCAN+rVV10", "starting_structure": "a guess, made by putting other elements into another crystal's structure, and relaxing or resizing it with learned potentials"}, "ground_state": {"method": "r²SCAN+rVV10", "program": "dft", "energy_above_hull_meV_per_atom": 0, "magnetic_order": "none"}, "notes_on_the_results": {"notes": ["Holes, whose edge lies at M: 2.71 mₑ in the ab plane and 220 along c, with a harmonic mean of 4.03. Their density-of-states mass, with all bands and valleys, is 12.7 mₑ. At the edge's own wavevector, the next band lies 0.21 eV lower. Among the states within 0.1 eV of the edge, that vertical distance falls to zero."]}, "run_times": {"this_property": ["r²SCAN+rVV10 single point with band energies, 5 runs (11 atoms, 75 k-points): from 5 s (bands at 58 k-points) to 9 s (bands at 320 k-points) on 16 vCPUs (AMD EPYC), summing to 35 s.", "r²SCAN+rVV10 single point with band energies (11 atoms, 75 k-points, bands at 1 k-point): 6 s on 4 vCPUs (AMD EPYC).", "BoltzTraP2, band interpolation and Boltzmann transport (11 atoms, 6 bands, 373 irreducible k-points): 6 s on 4 vCPUs (Intel Xeon).", "Together these used 10 vCPU-minutes."]}}